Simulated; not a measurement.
{"formula": "K4As2O7", "space_group": "C2/c", "property": "effective masses", "method": {"name": "r²SCAN without spin–orbit coupling or phonons, as the bare bands' conductivity masses, averaged over each edge's carriers at 300 K", "program": "The DFT code and BoltzTraP2 26.3.1", "known_error": "We have no test on bands as narrow as its holes', whose masses depend strongly on the functional, and whose real carriers often hop as small polarons, while in our tests the electrons' masses of 12 semiconductors were 8% off HSE06's."}, "notes": ["A carrier's mass is the harmonic mean over directions.", "The distance to the next band is the least at one k-point, among the states within 0.1 eV of the edge.", "A density-of-states mass gives the effective density of states at 300 K, and can lie under the conductivity mass where a band isn't parabolic.", "Values are capped at 50 mₑ. A heavier mass is only rough, and the interpolation's noise can make it far too light.", "Coordinates of k are in the reciprocal axes of the conventional cell.", "The remaining notes are on the crystal's structure and ground state.", "The gap in r²SCAN is typically 20 to 30% too narrow, by our tests."], "caution": "The crystal's structure or ground state is in some doubt; see the notes after the results.", "structure": {"cell": {"a": 6.489, "b": 11.19, "c": 13.191, "beta": 95.2}, "sites": [["K", "8f", 0.1551, 0.1927, 0.3751], ["K", "8f", 0.2025, 0.4667, 0.8998], ["As", "8f", 0.1455, 0.1358, 0.8545], ["O", "4e", 0, 0.9407, 0.25], ["O", "8f", 0.0277, 0.161, 0.5612], ["O", "8f", 0.1826, 0.4689, 0.1056], ["O", "8f", 0.2505, 0.2581, 0.8089]], "relaxed_in": "r²SCAN", "starting_structure": "a guess, made by putting other elements into another crystal's structure, and relaxing or resizing it with learned potentials"}, "values": {"electron_mass_mₑ": 0.53, "electron_masses_by_direction_mₑ": {"at 7° from [101]": 0.49, "along b": 0.54, "at 29° from a": 0.55}, "electron_density_of_states_mass_mₑ": 0.52, "effective_density_of_conduction_states_at_300_K_per_cm3": 9.4e+18, "conduction_bottom_at": "Γ", "distance_to_the_next_conduction_band_eV": 0.74, "hole_mass_mₑ": "over 50", "hole_masses_by_direction_mₑ": {"at 12° from [10−1]": 33, "at 25° from [101]": "over 50", "along b": "over 50"}, "hole_density_of_states_mass_mₑ": 29, "effective_density_of_valence_states_at_300_K_per_cm3": 3.9e+21, "valence_top_at": "near k = (0.38, 0.06, 0.32)", "distance_to_the_next_valence_band_eV": 0.0}, "ground_state": {"method": "r²SCAN", "program": "dft", "energy_above_hull_meV_per_atom": 0, "magnetic_order": "none"}, "notes_on_the_results": {"notes": ["Holes, whose edge lies at a point near k = (0.38, 0.06, 0.32): 33.4 mₑ at 12° from [10−1], 70 at 25° from [101] and 89 along b, with a harmonic mean of 54. Their density-of-states mass, with all bands and valleys, is 29.1 mₑ. At the edge's own wavevector, the next band lies 0.06 eV lower. Among the states within 0.1 eV of the edge, that vertical distance falls to zero.", "The remaining notes are on the crystal's structure and ground state.", "Learned potentials relaxed some other structures of this formula and put them higher, and DFT didn't calculate them, so one may still be lower."]}, "run_times": {"this_property": ["r²SCAN single point with band energies, 6 runs (26 atoms, 24 k-points): from 13 s (bands at 19 k-points) to 2.0 min (bands at 320 k-points) on 16 vCPUs (Intel Xeon), summing to 4.5 min.", "r²SCAN single point with band energies (26 atoms, 24 k-points, bands at 1 k-point): 10 s on 4 vCPUs (Intel Xeon).", "BoltzTraP2, band interpolation and Boltzmann transport (26 atoms, 13 bands, 421 irreducible k-points): 20 s on 4 vCPUs (AMD EPYC).", "Together these used 75 vCPU-minutes."]}}